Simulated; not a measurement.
{"material": "Fm-3m CoSi₂(111) on Immm Na₂PtO₂(010)", "family": "metals on semiconductors and insulators", "design": {"substrate": "Na2PtO2", "film": "CoSi2", "fit": 1}, "method": "One abrupt interface between two stoichiometric slabs in vacuum, at 0 K, with the film strained to the substrate. Indices are on the axes of each space group's standard setting. Each crystal was relaxed beforehand in r²SCAN+rVV10 in VASP. The learned potential PET-MAD ranked its faces and endings, and with D3 chose the arrangement, and but for magnetic metals and some other magnets set the film's thinning and inner displacements and each slab's far face, which DFT holds as they are. r²SCAN+rVV10 in our DFT code (PAW, 480 eV, dipole correction) relaxed up to 6 Å on each side of the interface, and the same atoms of each slab alone, for up to three pairs of endings. The values are those of the pair with the highest work of separation less the cost of its two cuts, which is the potential's less what the bare slabs gain in DFT. Band edges are those of the unstrained bulk crystals in HSE06, plus any spin–orbit shift from r²SCAN in VASP, lined up by the atoms' potentials in each slab's middle, and followed to the interface along any field there.", "check_against_measurements": {"summary": "The barriers were compared with published measurements on 249 pairs, whatever face was measured and with a pair's two barriers related by its measured gap, and were 0.45 eV off for electrons and 0.53 for holes (root mean square), with the largest misses on wide gaps. Their differences between two substrates under one metal beat predicting none, though for electrons only narrowly without the gaps of over 5 eV, but those between two metals on one substrate didn't: they were 0.44 eV off against 0.38, though 70% of those measured at 0.2 eV or more had the right sign. The works were compared with those of 62 pairs, mostly from liquid drops on ceramics or glass and then raised by 28% (the median by which the solid metals' calculated surface energies exceed their liquids' measured surface tensions), and were 0.76 J/m² too high on average, most of all on nitrides, SiC and diamond, and their differences were worse than predicting none (1.04 against 0.54 J/m²). The dipole is unchecked. Where two metals' barriers were calculated to differ by 0.65 eV or more, the measured difference was typically a third of that, so a ranking of metals is the calculation's, and may not hold in real contacts. The 25 electron barriers that were calculated at 0.6 eV or less, with 1.5 eV or more for holes, were 0.5 eV too low on average. About a fifth of the library was added after this comparison: most of its magnets, ordered alloys and semimetals, every crystal of over 24 atoms, and those with Pr, Nd or a noble gas. Eleven electron barriers with those metals, seven of them Cr's, were then 0.77 eV off, or 0.43 without Cr on BN, which was 2.2 eV too low. Three more were stopped unfinished.", "properties": {"electron barrier": {"bar": "missed, with an error in a change of substrate of 0.63 eV, against a bar of 0.40 and 1.31 for predicting no change", "least_change_taken_as_resolved": "0.65 eV"}, "hole barrier": {"bar": "missed, with an error in a change of substrate of 0.80 eV, against a bar of 0.40 and 1.71 for predicting no change", "least_change_taken_as_resolved": "0.8 eV"}}, "failed": {"a barrier's change between two metals on one substrate": "an error of 0.44 eV, against a bar of 0.40 and 0.38 for predicting no change", "work of separation": "an error in a change of 1.04 J/m², against a bar of 0.45 and 0.54 for predicting no change"}}, "known_limit": "Against measurements of liquid metals on crystals with a gap, this method's works of separation did worse than predicting no change. They are those of ideal, clean faces, and can be many times the measured ones, above all on diamond, SiC and nitrides. Our DFT code often warns that a k-mesh, which is shifted off Γ, lacks the crystal's symmetry. For 107 bulk crystals with that warning, the HSE06 gaps were within 0.1 eV of VASP's. Its effect on the slabs is untested.", "warnings": ["Nothing tests how far the two crystals would react in time, or whether this interface could be grown. Other faces, endings or oxygen contents can give very different values."], "caution": "Some of these results are doubtful; see the notes after them.", "substrate": {"formula": "Na2PtO2", "space_group": "Immm", "lattice_lengths_A": [3.136, 4.539, 9.351], "face": "(010)", "cells_in_the_ending": 1, "outer_planes_before_relaxing": "Na₂PtO₂, Na₂PtO₂ at 2.3 Å", "on_the_relaxed_bare_face": "each element's outermost atom lies at a depth of 0.0 Å for Na, 0.0 Å for O and 0.0 Å for Pt", "hse06_gap_eV": 3.19, "r2scan_rvv10_gap_without_spin_orbit_coupling_eV": 1.97, "spin_orbit_coupling_included": true, "bare_ionisation_energy_eV": 4.37, "bare_electron_affinity_eV": 1.18}, "film": {"formula": "CoSi2", "space_group": "Fm-3m", "lattice_lengths_A": [5.308, 5.308, 5.308], "face": "(111)", "cells_in_the_ending": 1, "outer_planes_before_relaxing": "Si, Co at 0.8 Å, Si at 1.5 Å", "on_the_relaxed_bare_face": "each element's outermost atom lies at a depth of 0.0 Å for Si and 0.7 Å for Co", "note": "The lattice lengths are the unstrained crystal's, and the bare levels the strained film's.", "bare_work_function_eV": 5.2}, "fit": "5 cells of CoSi₂(111) on 2 of Na₂PtO₂(010), with [1-21] along [100], in 58.6 Å² and 140 atoms; the film is strained by −0.3% and −3.5% in the plane and +1.8% along its normal", "values": {"electron_barrier_eV": 1.45, "hole_barrier_eV": 1.74, "work_of_separation_J_per_m2": 1.46, "shortest_distance_across_A": 1.77, "interface_dipole_eV": 2.56}, "standard_errors": {}, "definitions": {"electron_barrier_eV": "The substrate's conduction edge less the Fermi level.", "hole_barrier_eV": "The Fermi level less the substrate's valence edge.", "work_of_separation_J_per_m2": "The energy to part the interface into two relaxed slabs, with the film still strained.", "shortest_distance_across_A": "The shortest distance between an atom of the substrate and one of the film.", "interface_dipole_eV": "How far joining raises the film's levels against the substrate's, from where a common vacuum level puts them."}, "search": ["the learned potential PET-MAD, with D3's dispersion, relaxed 32 placings, and has a work of separation of 1.50 J/m² for this one", "Na₂PtO₂ ends, before relaxing and in one cell of its face, in Na₂PtO₂, Na₂PtO₂ at 2.3 Å", "CoSi₂ ends, before relaxing and in one cell of its face, in Si, Co at 0.8 Å, Si at 1.5 Å"], "other_endings": [], "bonding": "shortest distance across 1.77 Å (Si–O, the film's atom first); contacts within 1.17 times their covalent radii and 0.7 Å of both atoms' shortest: Si–O 3.4 per nm² at 1.77–1.78 Å, Si–Pt 1.7 per nm² at 2.81 Å, Si–Na 6.8 per nm² at 2.94–2.95 Å, Co–Na 6.8 per nm² at 3.19–3.26 Å", "structure": {"cell_A": [[-6.272, 0.0, 0.0], [-3.136, -9.351, 0.0], [0.0, 0.0, 43.2]], "symbols": "Na Na Pt O O Na Na Pt O O Na Na Pt O O Na Na Pt O O Na Na Pt O O Na Na Pt O O Na Na Pt O O Na Na Pt O O Na Na Pt O O Na Na Pt O O Na Na Pt O O Na Na Pt O O Na Na Pt O O Na Na Pt O O Na Na Pt O O Na Na Pt O O Si Co Si Si Co Si Si Co Si Si Co Si Si Co Si Si Co Si Si Co Si Si Co Si Si Co Si Si Co Si Si Co Si Si Co Si Si Co Si Si Co Si Si Co Si Si Co Si Si Co Si Si Co Si Si Co Si Si Co Si", "substrate_atoms": 80, "positions_from_the_learned_potential_A": [[-4.7, -1.81, 7.19], [-4.7, -7.54, 7.18], [-4.71, -4.68, 7.2], [-3.14, -3.38, 7.16], [-6.27, -5.97, 7.17], [-3.14, -6.29, 9.44], [-6.27, -3.06, 9.44], [-3.14, -0.0, 9.36], [-4.71, -8.04, 9.41], [-4.71, -1.32, 9.41], [-4.7, -1.65, 11.7], [-4.7, -7.71, 11.7], [-4.7, -4.68, 11.7], [-6.27, -3.35, 11.7], [-6.27, -6.0, 11.7], [-3.14, -6.32, 13.96], [-6.27, -3.03, 13.96], [-6.27, -9.35, 13.96], [-4.7, -8.03, 13.96], [-4.7, -1.32, 13.96], [-4.7, -1.65, 16.23], [-4.7, -7.71, 16.23], [-4.7, -4.68, 16.23], [-6.27, -3.35, 16.23], [-6.27, -6.0, 16.23], [-3.12, -6.31, 18.5], [-6.25, -3.03, 18.5], [-6.27, -9.35, 18.49], [-4.7, -8.03, 18.45], [-4.7, -1.32, 18.53], [-4.69, -1.61, 20.81], [-4.69, -7.67, 20.64], [-4.69, -4.67, 20.82], [-3.14, -3.34, 20.8], [-6.28, -5.99, 20.79], [-3.17, -6.32, 23.08], [-6.3, -3.01, 23.09], [-6.22, -9.34, 23.25], [-4.72, -8.08, 22.81], [-4.69, -1.35, 23.55], [-1.57, -1.81, 7.19], [-7.84, -7.54, 7.18], [-1.57, -4.68, 7.2], [-6.27, -3.38, 7.16], [-3.14, -5.97, 7.17], [-6.28, -6.29, 9.44], [-3.14, -3.06, 9.44], [-0.0, -0.0, 9.36], [-7.84, -8.04, 9.41], [-1.57, -1.32, 9.41], [-1.57, -1.65, 11.7], [-7.84, -7.71, 11.7], [-1.57, -4.68, 11.7], [-3.14, -3.35, 11.7], [-3.14, -6.0, 11.7], [-6.27, -6.32, 13.96], [-3.14, -3.03, 13.96], [-3.14, -9.35, 13.96], [-7.84, -8.03, 13.96], [-1.57, -1.32, 13.96], [-1.57, -1.65, 16.23], [-7.84, -7.71, 16.23], [-1.57, -4.68, 16.23], [-3.14, -3.35, 16.23], [-3.14, -6.0, 16.23], [-6.28, -6.31, 18.49], [-3.14, -3.03, 18.5], [-9.4, -9.35, 18.49], [-7.84, -8.03, 18.53], [-1.56, -1.32, 18.45], [-1.55, -1.66, 20.64], [-7.83, -7.72, 20.81], [-7.83, -4.66, 20.82], [-6.25, -3.34, 20.81], [-3.11, -5.99, 20.81], [-6.18, -6.3, 23.05], [-3.05, -3.02, 23.06], [-3.17, -9.34, 23.17], [-7.83, -7.98, 23.54], [-1.58, -1.25, 22.81], [-8.89, -9.34, 36.04], [-6.78, -9.34, 35.39], [-4.66, -1.86, 34.56], [-6.78, -9.34, 33.08], [-4.66, -1.86, 32.26], [-8.82, -9.34, 31.45], [-4.66, -1.87, 29.97], [-8.79, -9.34, 29.15], [-6.68, -9.34, 28.36], [-8.75, -9.33, 26.87], [-6.62, -9.34, 26.08], [-4.61, -1.77, 25.29], [-2.62, -1.86, 36.04], [-6.78, -1.86, 35.39], [-1.53, -3.73, 34.56], [-6.78, -1.86, 33.08], [-1.53, -3.73, 32.26], [-2.55, -1.86, 31.45], [-1.52, -3.72, 29.97], [-2.55, -1.86, 29.15], [-6.69, -1.86, 28.38], [-2.54, -1.87, 26.87], [-6.67, -1.89, 26.11], [-1.49, -3.73, 25.49], [-2.62, -5.6, 36.04], [-6.78, -5.6, 35.39], [-7.8, -7.47, 34.56], [-6.78, -5.6, 33.08], [-7.8, -7.47, 32.26], [-2.55, -5.6, 31.45], [-7.79, -7.45, 29.97], [-2.55, -5.57, 29.16], [-6.72, -5.62, 28.33], [-2.57, -5.54, 26.89], [-6.77, -5.65, 25.99], [-7.75, -7.55, 25.29], [-5.75, -3.73, 36.04], [-3.64, -3.73, 35.39], [-4.66, -5.6, 34.56], [-3.64, -3.73, 33.08], [-4.66, -5.6, 32.26], [-5.68, -3.73, 31.45], [-4.66, -5.6, 29.97], [-5.68, -3.75, 29.16], [-3.58, -3.7, 28.33], [-5.7, -3.78, 26.89], [-3.63, -3.67, 25.99], [-4.63, -5.58, 25.49], [-5.75, -7.47, 36.04], [-3.64, -7.47, 35.39], [-4.66, -9.34, 34.56], [-3.64, -7.47, 33.08], [-4.66, -9.34, 32.26], [-5.68, -7.47, 31.45], [-4.65, -9.33, 29.96], [-5.68, -7.46, 29.15], [-3.55, -7.46, 28.37], [-5.67, -7.45, 26.87], [-3.54, -7.43, 26.11], [-4.5, -9.34, 25.48]], "relaxed_positions_A": [[-4.7, -1.81, 7.19], [-4.7, -7.54, 7.18], [-4.71, -4.68, 7.2], [-3.14, -3.38, 7.16], [-6.27, -5.97, 7.17], [-3.14, -6.29, 9.44], [-6.27, -3.06, 9.44], [-3.14, -0.0, 9.36], [-4.71, -8.04, 9.41], [-4.71, -1.32, 9.41], [-4.7, -1.65, 11.7], [-4.7, -7.71, 11.7], [-4.7, -4.68, 11.7], [-6.27, -3.35, 11.7], [-6.27, -6.0, 11.7], [-3.14, -6.32, 13.96], [-6.27, -3.03, 13.96], [-6.27, -9.35, 13.96], [-4.7, -8.03, 13.96], [-4.7, -1.32, 13.96], [-4.7, -1.65, 16.23], [-4.7, -7.71, 16.23], [-4.7, -4.68, 16.23], [-6.27, -3.35, 16.23], [-6.27, -6.0, 16.23], [-3.11, -6.3, 18.52], [-6.24, -3.04, 18.52], [-6.26, -9.35, 18.48], [-4.69, -8.03, 18.43], [-4.69, -1.32, 18.55], [-4.68, -1.6, 20.87], [-4.69, -7.68, 20.62], [-4.68, -4.68, 20.81], [-3.13, -3.35, 20.81], [-6.27, -5.99, 20.81], [-3.16, -6.3, 23.16], [-6.3, -3.02, 23.16], [-6.2, -9.34, 23.05], [-4.67, -8.07, 22.74], [-4.67, -1.34, 23.44], [-1.57, -1.81, 7.19], [-7.84, -7.54, 7.18], [-1.57, -4.68, 7.2], [-6.27, -3.38, 7.16], [-3.14, -5.97, 7.17], [-6.28, -6.29, 9.44], [-3.14, -3.06, 9.44], [-0.0, -0.0, 9.36], [-7.84, -8.04, 9.41], [-1.57, -1.32, 9.41], [-1.57, -1.65, 11.7], [-7.84, -7.71, 11.7], [-1.57, -4.68, 11.7], [-3.14, -3.35, 11.7], [-3.14, -6.0, 11.7], [-6.27, -6.32, 13.96], [-3.14, -3.03, 13.96], [-3.14, -9.35, 13.96], [-7.84, -8.03, 13.96], [-1.57, -1.32, 13.96], [-1.57, -1.65, 16.23], [-7.84, -7.71, 16.23], [-1.57, -4.68, 16.23], [-3.14, -3.35, 16.23], [-3.14, -6.0, 16.23], [-6.28, -6.31, 18.51], [-3.14, -3.04, 18.51], [-9.4, -9.35, 18.49], [-7.83, -8.03, 18.55], [-1.56, -1.31, 18.43], [-1.55, -1.66, 20.62], [-7.82, -7.73, 20.87], [-7.82, -4.66, 20.81], [-6.24, -3.35, 20.83], [-3.1, -5.99, 20.83], [-6.16, -6.31, 23.08], [-3.02, -3.02, 23.07], [-3.17, -9.34, 23.11], [-7.81, -7.99, 23.46], [-1.54, -1.25, 22.73], [-8.93, -9.34, 36.23], [-6.82, -9.34, 35.58], [-4.71, -1.86, 34.75], [-6.83, -9.33, 33.27], [-4.71, -1.85, 32.46], [-8.87, -9.33, 31.64], [-4.68, -1.89, 30.14], [-8.82, -9.34, 29.34], [-6.7, -9.34, 28.55], [-8.73, -9.34, 27.04], [-6.59, -9.36, 26.26], [-4.59, -1.58, 25.19], [-2.66, -1.85, 36.23], [-6.82, -1.86, 35.58], [-1.58, -3.73, 34.75], [-6.83, -1.85, 33.27], [-1.58, -3.72, 32.46], [-2.59, -1.85, 31.64], [-1.56, -3.72, 30.18], [-2.55, -1.86, 29.32], [-6.69, -1.87, 28.54], [-2.47, -1.88, 27.02], [-6.55, -1.97, 26.24], [-1.58, -3.75, 25.54], [-2.66, -5.6, 36.23], [-6.82, -5.6, 35.58], [-7.85, -7.47, 34.75], [-6.83, -5.59, 33.27], [-7.85, -7.46, 32.46], [-2.59, -5.59, 31.64], [-7.82, -7.44, 30.14], [-2.6, -5.54, 29.33], [-6.78, -5.66, 28.52], [-2.7, -5.43, 27.07], [-6.95, -5.79, 26.12], [-7.71, -7.75, 25.22], [-5.8, -3.73, 36.23], [-3.69, -3.73, 35.58], [-4.71, -5.6, 34.75], [-3.69, -3.72, 33.27], [-4.71, -5.59, 32.46], [-5.73, -3.72, 31.64], [-4.7, -5.61, 30.18], [-5.74, -3.78, 29.33], [-3.64, -3.67, 28.52], [-5.83, -3.91, 27.07], [-3.82, -3.53, 26.12], [-4.73, -5.58, 25.55], [-5.8, -7.47, 36.23], [-3.69, -7.47, 35.58], [-4.71, -9.34, 34.75], [-3.69, -7.46, 33.27], [-4.71, -9.33, 32.46], [-5.73, -7.46, 31.64], [-4.68, -9.34, 30.15], [-5.69, -7.47, 29.32], [-3.56, -7.45, 28.54], [-5.63, -7.47, 27.01], [-3.43, -7.36, 26.24], [-4.45, -9.35, 25.61]], "largest_force_eV_per_A": 0.047}, "notes_on_the_results": {"warnings": ["Alone, the slab of Na₂PtO₂ has states deep in its gap, as a face that isn't fully reconstructed does. Its bare levels, the dipole and the work may therefore be far from a real surface's, and so may the line-up where the crystals hardly bond."]}, "run_times": ["structure search with the learned potential PET-MAD and D3 (140 atoms): 218 s on 16 vCPUs (AMD EPYC).", "r²SCAN+rVV10 potentials and edges of a bulk crystal in our DFT code (5 atoms): 5 s on 16 vCPUs (AMD EPYC).", "HSE06 band edges of a bulk crystal in our DFT code (5 atoms): 7 s on 16 vCPUs (AMD EPYC).", "r²SCAN+rVV10 relaxation of a slab in our DFT code, 3 runs (60 to 140 atoms): 60 to 1,649 s each on 16 vCPUs (Intel Xeon).", "r²SCAN+rVV10 single point of a slab in our DFT code, 3 runs (60 to 140 atoms): 63 to 565 s each on 16 vCPUs (AMD EPYC, Intel Xeon)."]}